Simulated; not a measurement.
{"material": "Fm-3m CaF₂(110) on F-43m AlAs(110)", "family": "junctions of semiconductors and insulators", "design": {"substrate": "AlAs", "film": "CaF2", "fit": 1}, "method": "One abrupt interface between two stoichiometric slabs in vacuum, at 0 K, with the film strained to the substrate. Indices are on the axes of each space group's standard setting. Each crystal was relaxed beforehand in r²SCAN+rVV10 in VASP. The learned potential PET-MAD ranked its faces and endings, and with D3 chose the arrangement, and but for magnetic metals and some other magnets set the film's thinning and inner displacements and each slab's far face, which DFT holds as they are. r²SCAN+rVV10 in our DFT code (PAW, 480 eV, dipole correction) relaxed up to 6 Å on each side of the interface, and the same atoms of each slab alone, for up to three pairs of endings. The values are those of the pair with the highest work of separation less the cost of its two cuts, which is the potential's less what the bare slabs gain in DFT. Band edges are those of the unstrained bulk crystals in HSE06, plus any spin–orbit shift from r²SCAN in VASP, lined up by the atoms' potentials in each slab's middle, and followed to the interface along any field there.", "check_against_measurements": {"summary": "The valence offsets were compared with published measurements on 103 pairs, whatever face was measured, and the conduction offsets on 40, many of them derived from measured gaps. They were 0.91 and 0.93 eV off (root mean square). Half of the valence offsets were within 0.38 eV, but 19 missed by over 1 eV, and the worst by 3.9 eV. Sorted afterwards, those with a face that is said to be made neutral by a partly filled plane, or with a warning of a field, did no better than predicting no change, and those with a gap of over 6 eV were about 1.2 eV off. The work and the dipole are unchecked. About a fifth of the library was added after this comparison: most of its magnets, ordered alloys and semimetals, every crystal of over 24 atoms, and those with Pr, Nd or a noble gas.", "properties": {"valence offset": {"bar": "missed, with a mean error in a change of 0.92 eV, against a bar of 0.35 and 1.76 for predicting no change", "least_change_taken_as_resolved": "0.95 eV"}, "conduction offset": {"bar": "missed, with a mean error in a change of 0.70 eV, against a bar of 0.35 and 1.42 for predicting no change", "least_change_taken_as_resolved": "0.95 eV"}}}, "known_limit": "Our DFT code often warns that a k-mesh, which is shifted off Γ, lacks the crystal's symmetry. For 107 bulk crystals with that warning, the HSE06 gaps were within 0.1 eV of VASP's. Its effect on the slabs is untested.", "warnings": ["Nothing tests how far the two crystals would react in time, or whether this interface could be grown. Other faces, endings or oxygen contents can give very different values."], "substrate": {"formula": "AlAs", "space_group": "F-43m", "lattice_lengths_A": [5.667, 5.667, 5.667], "face": "(110)", "cells_in_the_ending": 1, "outer_planes_before_relaxing": "AlAs, AlAs at 2.0 Å", "on_the_relaxed_bare_face": "each element's outermost atom lies at a depth of 0.0 Å for As and 0.7 Å for Al", "hse06_gap_eV": 1.98, "r2scan_rvv10_gap_without_spin_orbit_coupling_eV": 1.76, "spin_orbit_coupling_included": true, "bare_ionisation_energy_eV": 5.74, "bare_electron_affinity_eV": 3.76}, "film": {"formula": "CaF2", "space_group": "Fm-3m", "lattice_lengths_A": [5.427, 5.427, 5.427], "face": "(110)", "cells_in_the_ending": 1, "outer_planes_before_relaxing": "CaF₂, CaF₂ at 1.9 Å", "on_the_relaxed_bare_face": "each element's outermost atom lies at a depth of 0.0 Å for F and 0.2 Å for Ca", "note": "The lattice lengths are the unstrained crystal's, and the bare levels the strained film's.", "hse06_gap_eV": 9.49, "r2scan_rvv10_gap_without_spin_orbit_coupling_eV": 7.94, "spin_orbit_coupling_included": false, "bare_ionisation_energy_eV": 8.77, "bare_electron_affinity_eV": -0.72}, "fit": "1 cell of CaF₂(110) on 1 of AlAs(110), with [1-10] along [1-10], in 22.7 Å² and 48 atoms; the film is strained by +4.4% and +4.4% in the plane and −3.9% along its normal", "values": {"valence_offset_eV": -5.66, "conduction_offset_eV": 1.85, "work_of_separation_J_per_m2": 1.21, "shortest_distance_across_A": 1.8, "interface_dipole_eV": -2.63, "alignment": "straddling (type I), with the lower conduction edge in AlAs and the higher valence edge in AlAs"}, "standard_errors": {}, "definitions": {"valence_offset_eV": "The film's valence edge less the substrate's.", "conduction_offset_eV": "The film's conduction edge less the substrate's.", "work_of_separation_J_per_m2": "The energy to part the interface into two relaxed slabs, with the film still strained.", "shortest_distance_across_A": "The shortest distance between an atom of the substrate and one of the film.", "interface_dipole_eV": "How far joining raises the film's levels against the substrate's, from where a common vacuum level puts them."}, "search": ["the learned potential PET-MAD, with D3's dispersion, relaxed 32 placings, and has a work of separation of 1.34 J/m² for this one", "AlAs ends, before relaxing and in one cell of its face, in AlAs, AlAs at 2.0 Å", "CaF₂ ends, before relaxing and in one cell of its face, in CaF₂, CaF₂ at 1.9 Å"], "other_endings": [], "bonding": "shortest distance across 1.80 Å (F–Al, the film's atom first); contacts within 1.17 times their covalent radii and 0.7 Å of both atoms' shortest: F–Al 4.4 per nm² at 1.80 Å, Ca–As 4.4 per nm² at 2.92 Å", "structure": {"cell_A": [[4.007, 0.0, 0.0], [0.0, 5.667, 0.0], [0.0, 0.0, 50.4]], "symbols": "Al As Al As Al As Al As Al As Al As Al As Al As Al As Ca F F Ca F F Ca F F Ca F F Ca F F Ca F F Ca F F Ca F F Ca F F Ca F F", "substrate_atoms": 18, "positions_from_the_learned_potential_A": [[4.0, 5.24, 8.33], [2.0, 4.08, 7.65], [2.0, 2.85, 9.77], [4.01, 1.43, 9.88], [0.0, 5.65, 11.89], [2.0, 4.22, 11.85], [2.0, 2.83, 13.87], [0.0, 1.42, 13.87], [0.0, 0.0, 15.87], [2.0, 4.25, 15.87], [2.0, 2.83, 17.88], [0.0, 1.42, 17.88], [4.01, 0.0, 19.89], [2.0, 4.25, 19.86], [2.0, 2.85, 21.89], [4.0, 1.42, 21.88], [4.01, 5.48, 23.75], [2.0, 4.15, 23.92], [0.0, 4.77, 42.57], [2.01, 3.47, 42.75], [2.01, 0.4, 42.74], [2.0, 1.94, 40.99], [4.01, 0.55, 40.87], [4.01, 3.32, 40.87], [4.01, 4.77, 39.01], [2.01, 3.38, 39.06], [2.01, 0.5, 39.06], [2.0, 1.94, 37.2], [4.01, 0.55, 37.2], [4.01, 3.33, 37.2], [4.01, 4.77, 35.36], [2.0, 3.38, 35.36], [2.0, 0.49, 35.36], [2.0, 1.94, 33.51], [4.01, 0.55, 33.51], [4.01, 3.33, 33.51], [4.01, 4.77, 31.67], [2.0, 3.38, 31.67], [2.0, 0.49, 31.67], [2.01, 1.94, 29.85], [0.0, 0.53, 29.74], [4.01, 3.3, 29.83], [4.0, 4.71, 28.0], [2.0, 3.47, 28.07], [2.01, 0.53, 27.73], [2.0, 2.14, 26.11], [0.0, 0.76, 25.27], [4.0, 3.09, 26.45]], "relaxed_positions_A": [[4.0, 5.24, 8.33], [2.0, 4.08, 7.65], [2.0, 2.85, 9.77], [4.01, 1.43, 9.88], [0.0, 5.65, 11.89], [2.0, 4.22, 11.85], [2.0, 2.83, 13.87], [0.0, 1.42, 13.87], [0.0, 0.0, 15.87], [2.0, 4.25, 15.87], [2.0, 2.83, 17.88], [0.0, 1.42, 17.88], [4.01, 0.0, 19.89], [2.0, 4.25, 19.88], [2.0, 2.85, 21.89], [4.01, 1.42, 21.91], [4.01, 5.48, 23.76], [2.0, 4.16, 23.94], [-0.0, 4.81, 42.43], [2.01, 3.52, 42.62], [2.01, 0.44, 42.61], [2.0, 1.98, 40.86], [4.0, 0.6, 40.73], [4.0, 3.36, 40.74], [4.01, 4.81, 38.88], [2.0, 3.42, 38.92], [2.0, 0.54, 38.92], [2.0, 1.98, 37.07], [4.01, 0.59, 37.07], [4.01, 3.37, 37.07], [4.0, 4.81, 35.22], [2.0, 3.42, 35.22], [2.0, 0.54, 35.22], [2.0, 1.98, 33.38], [4.01, 0.59, 33.38], [4.01, 3.37, 33.38], [4.0, 4.81, 31.53], [2.0, 3.42, 31.53], [2.0, 0.54, 31.53], [2.0, 1.99, 29.68], [-0.0, 0.56, 29.65], [4.01, 3.34, 29.73], [4.01, 4.76, 27.86], [2.0, 3.58, 28.0], [2.0, 0.6, 27.72], [2.0, 2.13, 26.05], [-0.0, 0.69, 25.34], [4.01, 2.97, 26.53]], "largest_force_eV_per_A": 0.039}, "notes_on_the_results": {"warnings": ["In the slab of CaF₂, the elements' potentials have shifted from the bulk's by amounts that differ by 0.27 eV, and their mean places its edges."]}, "run_times": ["structure search with the learned potential PET-MAD and D3 (48 atoms): 136 s on 16 vCPUs (AMD EPYC).", "r²SCAN+rVV10 potentials and edges of a bulk crystal in our DFT code, 2 runs (2 to 3 atoms): 4 to 9 s each on 16 vCPUs (AMD EPYC, Intel Xeon).", "HSE06 band edges of a bulk crystal in our DFT code, 2 runs (2 to 3 atoms): 5 to 6 s each on 16 vCPUs (AMD EPYC, Intel Xeon).", "r²SCAN+rVV10 relaxation of a slab in our DFT code, 3 runs (18 to 48 atoms): 11 to 178 s each on 16 vCPUs (AMD EPYC).", "r²SCAN+rVV10 single point of a slab in our DFT code, 3 runs (18 to 48 atoms): 8 to 26 s each on 16 vCPUs (AMD EPYC)."]}